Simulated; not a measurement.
{"material": "I4mm Pb₂ZrTiO₆(100) [perovskite (110)] on P31c Ge₃N₄(10-10)", "family": "junctions of semiconductors and insulators", "design": {"substrate": "Ge3N4", "film": "Pb2ZrTiO6", "fit": 1}, "method": "One abrupt interface between two stoichiometric slabs in vacuum, at 0 K, with the film strained to the substrate. Indices are on the axes of each space group's standard setting. Each crystal was relaxed beforehand in r²SCAN+rVV10 in VASP. The learned potential PET-MAD ranked its faces and endings, and with D3 chose the arrangement, and but for magnetic metals and some other magnets set the film's thinning and inner displacements and each slab's far face, which DFT holds as they are. r²SCAN+rVV10 in our DFT code (PAW, 480 eV, dipole correction) relaxed up to 6 Å on each side of the interface, and the same atoms of each slab alone, for up to three pairs of endings. The values are those of the pair with the highest work of separation less the cost of its two cuts, which is the potential's less what the bare slabs gain in DFT. That pair's bare film is then compared, by its shape, with a table, made once beforehand, of the substrates that this library's calculations relaxed for the same cut of its face. Here the most like of them lies clearly above the lowest in a cell that tiles this one, of those with no more paired anions. So the film is also started from that lowest slab, strained to fit, and relaxed and run in the same way as the search's. It ends 0.29 J/m² lower, so the work of separation, the film's bare levels and the dipole are that film's. The field that carries the film's band edges to the interface in the joined cell is still fitted with the search's own film. Band edges are those of the unstrained bulk crystals in HSE06, plus any spin–orbit shift, lined up by the atoms' potentials in each slab's middle, and followed to the interface along any field there. The spin–orbit shifts of Pb₂ZrTiO₆ are HSE06's own, on that build. They're how far the whole zone's edges move, against the mean potential, when the coupling is turned on. The spin–orbit shifts of Ge₃N₄ are from r²SCAN in VASP.", "check_against_measurements": {"summary": "The valence offsets were compared with published measurements on 103 pairs, whatever face was measured, and the conduction offsets on 40, many of them derived from measured gaps. They were 0.91 and 0.93 eV off (root mean square). Half of the valence offsets were within 0.38 eV, but 19 missed by over 1 eV, and the worst by 3.9 eV. Sorted afterwards, those with a face that is said to be made neutral by a partly filled plane, or with a warning of a field, did no better than predicting no change, and those with a gap of over 6 eV were about 1.2 eV off. The work and the dipole are unchecked. About a fifth of the library was added after this comparison: most of its magnets, ordered alloys and semimetals, every crystal of over 24 atoms, and those with Pr, Nd or a noble gas.", "properties": {"valence offset": {"bar": "missed, with a mean error in a change of 0.92 eV, against a bar of 0.35 and 1.76 for predicting no change", "least_change_taken_as_resolved": "0.95 eV"}, "conduction offset": {"bar": "missed, with a mean error in a change of 0.70 eV, against a bar of 0.35 and 1.42 for predicting no change", "least_change_taken_as_resolved": "0.95 eV"}}}, "known_limit": "Our DFT code often warns that a k-mesh, which is shifted off Γ, lacks the crystal's symmetry. For 107 bulk crystals with that warning, the HSE06 gaps were within 0.1 eV of VASP's. Its effect on the slabs is untested.", "warnings": ["Only those faces of Ge₃N₄ that have small cells were tried, so it may have one of lower energy.", "Pb₂ZrTiO₆ is a small ordered cell, which stands for a crystal whose mixed atoms are usually disordered. Its gap and band edges may differ from a random one's by a few tenths of an eV.", "Nothing tests how far the two crystals would react in time, or whether this interface could be grown. Other faces, endings or oxygen contents can give very different values."], "caution": "Some of these results are doubtful; see the notes after them.", "substrate": {"formula": "Ge3N4", "space_group": "P31c", "lattice_lengths_A": [8.207, 8.207, 5.936], "face": "(10-10)", "cells_in_the_ending": 1, "outer_planes_before_relaxing": "Ge, GeN at 0.7 Å, N₄ at 1.3 Å, Ge at 1.8 Å (the cut goes through a plane of Ge₂, and leaves it partly filled, with Ge)", "on_the_relaxed_bare_face": "each element's outermost atom lies at a depth of 0.0 Å for Ge and 0.1 Å for N", "hse06_gap_eV": 3.82, "r2scan_rvv10_gap_without_spin_orbit_coupling_eV": 2.77, "spin_orbit_coupling_included": true, "bare_ionisation_energy_eV": 6.61, "bare_electron_affinity_eV": 2.78}, "film": {"formula": "Pb2ZrTiO6", "space_group": "I4mm", "lattice_lengths_A": [5.683, 5.683, 8.287], "face": "(100)", "cells_in_the_ending": 1, "outer_planes_before_relaxing": "O₂, Pb₂ZrTiO₂ at 1.5 Å, O₄ at 2.9 Å (the cut goes through a plane of O₄, and leaves it partly filled, with O₂)", "on_the_relaxed_bare_face": "each element's outermost atom lies at a depth of 0.0 Å for Pb, 0.3 Å for O, 1.7 Å for Zr and 2.2 Å for Ti", "note": "The lattice lengths are the unstrained crystal's, and the bare levels the strained film's.", "hse06_gap_eV": 3.11, "r2scan_rvv10_gap_without_spin_orbit_coupling_eV": 2.58, "spin_orbit_coupling_included": true, "bare_ionisation_energy_eV": 5.57, "bare_electron_affinity_eV": 2.46}, "fit": "1 cell of Pb₂ZrTiO₆(100) on 1 of Ge₃N₄(10-10), with [010] along [0001], in 48.7 Å² and 154 atoms; the film is strained by +4.4% and −1.0% in the plane and −0.9% along its normal", "values": {"valence_offset_eV": -1.06, "conduction_offset_eV": -1.78, "work_of_separation_J_per_m2": 1.86, "shortest_distance_across_A": 1.79, "interface_dipole_eV": -2.1, "alignment": "staggered (type II), with the lower conduction edge in Pb₂ZrTiO₆ and the higher valence edge in Ge₃N₄"}, "standard_errors": {}, "definitions": {"valence_offset_eV": "The film's valence edge less the substrate's.", "conduction_offset_eV": "The film's conduction edge less the substrate's.", "work_of_separation_J_per_m2": "The energy to part the interface into two relaxed slabs, with the film still strained.", "shortest_distance_across_A": "The shortest distance between an atom of the substrate and one of the film.", "interface_dipole_eV": "How far joining raises the film's levels against the substrate's, from where a common vacuum level puts them."}, "search": ["the learned potential PET-MAD, with D3's dispersion, relaxed 32 placings, and has a work of separation of 2.15 J/m² for this one, against its own bare slabs", "Ge₃N₄ ends, before relaxing and in one cell of its face, in Ge, GeN at 0.7 Å, N₄ at 1.3 Å, Ge at 1.8 Å (the cut goes through a plane of Ge₂, and leaves it partly filled, with Ge)", "Pb₂ZrTiO₆ ends, before relaxing and in one cell of its face, in O₂, Pb₂ZrTiO₂ at 1.5 Å, O₄ at 2.9 Å (the cut goes through a plane of O₄, and leaves it partly filled, with O₂)", "Pb₂ZrTiO₆'s indices are on its ordered cell's axes, and its (100) is the (110) face of its parent perovskite"], "other_endings": [], "bonding": "shortest distance across 1.79 Å (O–Ge, the film's atom first); contacts within 1.17 times their covalent radii and 0.7 Å of both atoms' shortest: O–Ge 4.1 per nm² at 1.79 Å, Pb–N 4.1 per nm² at 2.18–2.22 Å", "structure": {"cell_A": [[5.936, 0.0, 0.0], [0.0, 8.207, 0.0], [0.0, 0.0, 56.0]], "symbols": "Ge Ge N N N N N Ge Ge Ge Ge N N N N N N Ge Ge Ge Ge N N N N N Ge Ge Ge Ge N N N N N Ge Ge Ge Ge N N N N N N Ge Ge Ge Ge N N N N N Ge Ge Ge Ge N N N N N Ge Ge Ge Ge N N N N N N Ge Ge Ge Ge N N N N N Ge Ge O O Pb Pb Zr Ti O O O O O O Pb Pb Zr Ti O O O O O O Pb Pb Zr Ti O O O O O O Pb Pb Zr Ti O O O O O O Pb Pb Zr Ti O O O O O O Pb Pb Zr Ti O O O O O O Pb Pb Zr Ti O O O O", "substrate_atoms": 84, "positions_from_the_learned_potential_A": [[5.86, 0.8, 7.46], [2.75, 2.47, 8.16], [1.71, 1.06, 7.61], [4.51, 1.73, 8.09], [2.25, 4.08, 7.82], [0.11, 7.28, 8.05], [3.15, 6.63, 8.44], [1.81, 7.74, 8.71], [4.75, 6.83, 9.27], [4.68, 1.7, 10.01], [2.81, 4.95, 9.28], [4.6, 5.16, 9.99], [3.07, 2.53, 10.11], [1.7, 0.0, 10.48], [4.73, 8.18, 10.52], [0.21, 2.6, 10.52], [1.56, 5.28, 10.66], [5.91, 4.37, 10.99], [1.73, 1.73, 11.06], [1.75, 6.82, 11.64], [4.73, 7.85, 12.29], [0.26, 6.89, 12.7], [3.23, 6.92, 12.72], [5.56, 4.1, 12.82], [1.62, 1.78, 12.89], [4.58, 1.23, 13.21], [5.93, 2.44, 13.5], [5.93, 5.53, 13.92], [2.97, 1.42, 14.08], [2.97, 6.54, 14.51], [1.62, 5.33, 14.8], [4.58, 5.88, 15.12], [2.6, 8.21, 15.19], [0.26, 2.81, 15.29], [3.23, 2.78, 15.3], [1.76, 3.77, 15.76], [4.73, 2.71, 16.37], [4.73, 5.83, 16.95], [2.97, 0.25, 16.97], [4.58, 1.1, 17.24], [3.23, 6.72, 17.54], [1.77, 4.1, 17.56], [4.73, 4.1, 17.56], [0.26, 6.72, 17.57], [1.62, 1.1, 17.88], [5.93, 0.25, 18.14], [1.76, 5.83, 18.17], [1.76, 2.71, 18.75], [4.73, 3.77, 19.36], [0.26, 2.78, 19.81], [3.23, 2.81, 19.83], [5.56, 0.0, 19.93], [1.62, 5.88, 20.0], [4.58, 5.33, 20.32], [5.93, 6.54, 20.61], [5.93, 1.42, 21.03], [2.97, 5.53, 21.19], [2.97, 2.44, 21.62], [1.62, 1.23, 21.91], [4.58, 1.78, 22.22], [2.6, 4.1, 22.3], [0.26, 6.92, 22.39], [3.23, 6.89, 22.41], [1.76, 7.87, 22.84], [4.73, 6.83, 23.48], [4.72, 1.76, 24.05], [2.97, 4.36, 24.1], [4.58, 5.24, 24.42], [3.21, 2.62, 24.64], [1.71, 0.01, 24.6], [4.71, 0.03, 24.65], [0.23, 2.67, 24.68], [1.65, 5.19, 25.08], [5.92, 4.38, 25.39], [1.72, 1.73, 25.18], [1.73, 6.86, 25.85], [4.75, 7.81, 26.43], [0.2, 6.78, 26.82], [3.06, 7.29, 27.02], [5.5, 3.98, 27.15], [1.61, 1.7, 27.03], [4.66, 1.06, 27.63], [0.04, 2.34, 27.75], [2.85, 0.71, 27.9], [0.41, 6.3, 48.51], [3.66, 2.12, 48.54], [5.34, 8.14, 47.54], [4.88, 3.97, 47.71], [1.97, 6.19, 47.38], [2.41, 2.08, 47.3], [2.48, 4.23, 47.42], [1.95, 0.21, 47.33], [3.49, 2.19, 45.84], [0.53, 2.45, 46.38], [0.88, 6.23, 45.77], [3.99, 6.47, 46.22], [2.38, 3.98, 44.51], [1.99, 8.09, 44.57], [5.27, 2.15, 44.72], [5.11, 6.21, 44.73], [5.44, 0.17, 44.77], [5.03, 4.38, 44.65], [0.74, 6.48, 43.27], [3.8, 6.49, 43.27], [3.7, 2.38, 43.2], [0.83, 2.38, 43.2], [5.24, 7.98, 41.83], [5.24, 3.9, 41.83], [2.27, 6.2, 41.83], [2.27, 2.11, 41.83], [2.27, 4.27, 41.83], [2.27, 0.31, 41.83], [3.7, 2.38, 40.45], [0.83, 2.38, 40.45], [0.74, 6.48, 40.39], [3.8, 6.49, 40.39], [2.27, 3.87, 39.01], [2.27, 8.01, 39.01], [5.24, 2.1, 39.01], [5.24, 6.21, 39.01], [5.23, 0.16, 39.01], [5.23, 4.41, 39.02], [0.74, 6.48, 37.64], [3.8, 6.49, 37.64], [3.7, 2.38, 37.57], [0.83, 2.38, 37.57], [5.24, 7.98, 36.2], [5.24, 3.9, 36.19], [2.27, 6.2, 36.2], [2.27, 2.11, 36.2], [2.27, 4.27, 36.2], [2.27, 0.31, 36.2], [3.7, 2.38, 34.82], [0.83, 2.38, 34.82], [0.88, 6.34, 34.64], [3.97, 6.31, 34.86], [1.89, 4.02, 33.6], [1.88, 8.19, 33.3], [5.02, 2.12, 33.26], [5.15, 6.21, 33.45], [5.41, 0.12, 33.51], [5.38, 4.35, 33.31], [1.05, 6.77, 31.66], [3.88, 6.53, 32.13], [3.69, 1.88, 31.81], [0.92, 2.05, 32.08], [5.13, 0.1, 30.45], [0.2, 5.48, 28.61], [2.67, 6.0, 30.64], [2.0, 2.29, 30.65], [2.5, 4.04, 30.65], [2.58, 0.65, 29.67], [0.53, 2.47, 29.46], [4.19, 6.39, 29.44]], "relaxed_positions_A": [[5.86, 0.8, 7.46], [2.75, 2.47, 8.16], [1.71, 1.06, 7.61], [4.51, 1.73, 8.09], [2.25, 4.08, 7.82], [0.11, 7.28, 8.05], [3.15, 6.63, 8.44], [1.81, 7.74, 8.71], [4.75, 6.83, 9.27], [4.68, 1.7, 10.01], [2.81, 4.95, 9.28], [4.6, 5.16, 9.99], [3.07, 2.53, 10.11], [1.7, 0.0, 10.48], [4.73, 8.18, 10.52], [0.21, 2.6, 10.52], [1.56, 5.28, 10.66], [5.91, 4.37, 10.99], [1.73, 1.73, 11.06], [1.75, 6.82, 11.64], [4.73, 7.85, 12.29], [0.26, 6.89, 12.7], [3.23, 6.92, 12.72], [5.56, 4.1, 12.82], [1.62, 1.78, 12.89], [4.58, 1.23, 13.21], [5.93, 2.44, 13.5], [5.93, 5.53, 13.92], [2.97, 1.42, 14.08], [2.97, 6.54, 14.51], [1.62, 5.33, 14.8], [4.58, 5.88, 15.12], [2.6, 8.21, 15.19], [0.26, 2.81, 15.29], [3.23, 2.78, 15.3], [1.76, 3.77, 15.76], [4.73, 2.71, 16.37], [4.73, 5.83, 16.95], [2.97, 0.25, 16.97], [4.58, 1.1, 17.24], [3.23, 6.72, 17.54], [1.77, 4.1, 17.56], [4.73, 4.1, 17.56], [0.26, 6.72, 17.57], [1.62, 1.1, 17.88], [5.93, 0.25, 18.14], [1.76, 5.83, 18.17], [1.76, 2.71, 18.75], [4.73, 3.77, 19.36], [0.26, 2.78, 19.81], [3.23, 2.81, 19.83], [5.56, 0.0, 19.93], [1.62, 5.88, 20.0], [4.58, 5.33, 20.32], [5.93, 6.54, 20.61], [5.93, 1.42, 21.03], [2.97, 5.53, 21.19], [2.97, 2.44, 21.62], [1.62, 1.23, 21.91], [4.58, 1.78, 22.22], [2.6, 4.1, 22.3], [0.26, 6.92, 22.39], [3.23, 6.89, 22.41], [1.76, 7.87, 22.84], [4.73, 6.82, 23.48], [4.72, 1.76, 24.05], [2.96, 4.36, 24.1], [4.56, 5.24, 24.44], [3.21, 2.62, 24.65], [1.73, 0.01, 24.61], [4.73, 0.03, 24.65], [0.22, 2.67, 24.7], [1.64, 5.18, 25.08], [5.91, 4.39, 25.4], [1.72, 1.73, 25.2], [1.73, 6.85, 25.85], [4.76, 7.8, 26.44], [0.2, 6.77, 26.81], [3.07, 7.28, 27.03], [5.5, 3.99, 27.17], [1.6, 1.68, 27.04], [4.66, 1.04, 27.66], [0.03, 2.34, 27.76], [2.84, 0.69, 27.92], [0.41, 6.35, 48.5], [3.66, 2.17, 48.52], [5.34, 8.18, 47.53], [4.89, 4.02, 47.7], [1.97, 6.24, 47.36], [2.41, 2.12, 47.28], [2.48, 4.28, 47.4], [1.96, 0.26, 47.31], [3.5, 2.24, 45.82], [0.53, 2.49, 46.36], [0.89, 6.28, 45.76], [4.0, 6.52, 46.21], [2.38, 4.03, 44.5], [1.99, 8.13, 44.56], [5.28, 2.2, 44.7], [5.11, 6.26, 44.71], [5.45, 0.22, 44.75], [5.03, 4.43, 44.64], [0.74, 6.53, 43.25], [3.8, 6.53, 43.25], [3.71, 2.43, 43.19], [0.83, 2.43, 43.19], [5.24, 8.02, 41.81], [5.24, 3.95, 41.81], [2.27, 6.25, 41.81], [2.27, 2.15, 41.81], [2.27, 4.31, 41.81], [2.27, 0.36, 41.82], [3.71, 2.42, 40.44], [0.83, 2.43, 40.44], [0.74, 6.53, 40.37], [3.8, 6.53, 40.37], [2.28, 3.92, 39.0], [2.27, 8.05, 38.99], [5.24, 2.15, 39.0], [5.24, 6.26, 39.0], [5.24, 0.21, 39.0], [5.24, 4.46, 39.0], [0.74, 6.53, 37.62], [3.8, 6.53, 37.62], [3.71, 2.43, 37.56], [0.83, 2.43, 37.56], [5.24, 8.02, 36.18], [5.24, 3.95, 36.18], [2.27, 6.25, 36.18], [2.27, 2.15, 36.18], [2.27, 4.31, 36.18], [2.27, 0.36, 36.18], [3.71, 2.42, 34.81], [0.83, 2.43, 34.81], [0.88, 6.39, 34.64], [3.99, 6.36, 34.85], [1.88, 4.08, 33.57], [1.91, 8.23, 33.3], [5.02, 2.16, 33.25], [5.16, 6.28, 33.42], [5.41, 0.18, 33.51], [5.39, 4.41, 33.3], [1.04, 6.77, 31.71], [3.87, 6.61, 32.12], [3.69, 1.92, 31.79], [0.94, 2.1, 32.08], [5.12, 0.12, 30.45], [0.21, 5.48, 28.62], [2.65, 6.03, 30.62], [2.01, 2.32, 30.65], [2.51, 4.09, 30.65], [2.57, 0.64, 29.69], [0.55, 2.48, 29.47], [4.21, 6.39, 29.45]], "largest_force_eV_per_A": 0.032}, "notes_on_the_results": {"warnings": ["Alone, the slab of Ge₃N₄ has states deep in its gap, as a face that isn't fully reconstructed does. Its bare levels, the dipole and the work may therefore be far from a real surface's, and so may the line-up where the crystals hardly bond.", "The slab of Pb₂ZrTiO₆ carries a field, by which its levels are put 0.13 eV lower at the interface than in its middle. The values are less sure for that.", "Pb₂ZrTiO₆'s bare levels, and so the dipole, are those of its partly filled plane, and may be far from a real surface's. So may the line-up, where the crystals hardly bond.", "The joined cell has rearranged, moving an atom of Pb in Pb₂ZrTiO₆ by 2.6 Å, and another search could end elsewhere.", "The crystals have begun to react or mix, and the values include that. These atoms have lost at least half of their shortest bonds to their own crystal, and are bonded to the other: 1 Pb of Pb₂ZrTiO₆ (from O to N).", "Alone, the slab of Pb₂ZrTiO₆ has rearranged, moving an atom of O by 2.9 Å. Its bare levels are that slab's, and the work is measured against it.", "The joined cell is the search's own, and wasn't started again from the lower bare film, so it may not be the lowest. A lower one would have a higher work, and could have another line-up and dipole.", "The comparison with measurements had each search's own bare slabs and joined cell, so it doesn't test a work that is found this way.", "The comparison with measurements had no search of the whole zone, and took every spin–orbit shift from r²SCAN, so it doesn't test how the edges of Pb₂ZrTiO₆ are found here."]}, "run_times": ["structure search with the learned potential PET-MAD and D3 (154 atoms): 591 s on 16 vCPUs (AMD EPYC).", "r²SCAN+rVV10 potentials and edges of a bulk crystal in our DFT code, 2 runs (10 to 28 atoms): 7 to 26 s each on 16 vCPUs (AMD EPYC).", "HSE06 band edges of a bulk crystal in our DFT code (28 atoms): 16 s on 60 vCPUs (AMD EPYC).", "HSE06 band edges of a bulk crystal in our DFT code (10 atoms): 39 s on 16 vCPUs (Intel Xeon).", "r²SCAN+rVV10 relaxation of a slab in our DFT code, 3 runs (70 to 154 atoms): 92 to 1,036 s each on 16 vCPUs (Intel Xeon).", "r²SCAN+rVV10 single point of a slab in our DFT code, 3 runs (70 to 154 atoms): 57 to 208 s each on 16 vCPUs (AMD EPYC, Intel Xeon).", "r²SCAN+rVV10 relaxation of the film that starts from the table's slab in our DFT code (70 atoms): 114 s on 16 vCPUs (Intel Xeon).", "r²SCAN+rVV10 single point of the film that starts from the table's slab in our DFT code (70 atoms): 130 s on 16 vCPUs (Intel Xeon).", "HSE06 band edges of Ge₃N₄, at listed points and over the zone, in our DFT code (28 atoms): 27 s on 16 vCPUs (AMD EPYC).", "HSE06 band edges of Pb₂ZrTiO₆, at listed points and over the zone, in our DFT code (10 atoms): 21 s on 16 vCPUs (AMD EPYC).", "HSE06 band edges of Pb₂ZrTiO₆ over the zone, without and with spin–orbit coupling, each started from r²SCAN, in our DFT code (10 atoms): 351 s on 16 vCPUs (Intel Xeon)."]}